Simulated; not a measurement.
{"material": "P4₂/mnm PbO₂(101) on Cmcm Ta₃N₅(001)", "family": "junctions of semiconductors and insulators", "design": {"substrate": "Ta3N5", "film": "PbO2", "fit": 1}, "method": "Our DFT code. r²SCAN+rVV10 with PAW at 480 eV and a dipole correction, on two stoichiometric slabs that meet at one interface, in vacuum. A metal's slab is about 12 Å thick, and another's about 18 to 22 Å, or less in the densest crystals. The learned potential PET-MAD, with D3, thins the strained film, relaxes each slab's far face, and searches the placings of a few stored endings. It moves a magnetic metal, and some other magnets, only as a whole, and those thin as a usual metal does. For up to three pairs of endings, DFT then relaxes up to 6 Å on each side of the interface, with the rest of the film rigid, and the same atoms of each slab alone. The values are those of the pair with the highest work of separation less the cost of its two cuts, which is the potential's less what the bare slabs gain in DFT. Band edges are the unstrained bulk crystals' in HSE06, plus spin–orbit shifts from r²SCAN in VASP where an element is as heavy as Cu (in a magnet, only with Se, Br, Te or I). They are lined up by the atoms' potentials in each slab's middle, and followed to the interface along any field there. Where a metal's carriers enter r²SCAN's own bands, they are read just behind the relaxed atoms. The crystals were relaxed once beforehand in VASP's r²SCAN+rVV10, and PET-MAD ranked their faces.", "check_against_measurements": {"summary": "The valence offsets were compared with published measurements on 103 pairs, whatever face was measured, and the conduction offsets on 40, many of them derived from measured gaps. They were 0.91 and 0.93 eV off (root mean square). Half of the valence offsets were within 0.38 eV, but 19 missed by over 1 eV, and the worst by 3.9 eV. Sorted afterwards, those with a face that is said to be made neutral by a partly filled plane, or with a warning of a field, did no better than predicting no change, and those with a gap of over 6 eV were about 1.2 eV off. The work and the dipole are unchecked. About a fifth of the library was added after this comparison: most of its magnets, ordered alloys and semimetals, every crystal of over 24 atoms, and those with Pr, Nd or a noble gas.", "properties": {"valence offset": {"bar": "missed, with a mean error in a change of 0.92 eV, against a bar of 0.35 and 1.76 for predicting no change", "least_change_taken_as_resolved": "0.95 eV"}, "conduction offset": {"bar": "missed, with a mean error in a change of 0.70 eV, against a bar of 0.35 and 1.42 for predicting no change", "least_change_taken_as_resolved": "0.95 eV"}}}, "known_limit": "Our DFT code often warns that a k-mesh, which is shifted off Γ, lacks the crystal's symmetry. For 107 bulk crystals with that warning, the HSE06 gaps were within 0.1 eV of VASP's. Its effect on the slabs is untested.", "no_result": "PbO₂ has no gap in HSE06 with spin–orbit coupling.", "run_times": ["structure search with the learned potential PET-MAD and D3 (216 atoms): 348 s on 16 vCPUs (Intel Xeon).", "r²SCAN+rVV10 potentials and edges of a bulk crystal in our DFT code, 2 runs (6 to 16 atoms): 6 to 19 s each on 16 vCPUs (AMD EPYC, Intel Xeon).", "HSE06 band edges of a bulk crystal in our DFT code, 2 runs (6 to 16 atoms): 9 to 13 s each on 16 vCPUs (AMD EPYC)."]}